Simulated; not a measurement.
{"property": "nucleation of a metal on a surface: a small cluster, flat against heaped", "metal": "Au", "atoms": 4, "substrate": "Cu(100)", "series": ["Au clusters on Cu(100), by the number of atoms", "Clusters of 4 atoms on Cu(100), by the metal", "Clusters of 4 Au atoms, by the substrate"], "slab": "The slab was cut from the bulk crystal, and its lowest 32 atoms are held. Its cell has 80 atoms.", "method": "Plane-wave PAW DFT, with a dipole correction, a 3×3 k-mesh and 0.15 eV of Gaussian smearing, from which the energies are extrapolated to none. r²SCAN+rVV10 (cutoff 450 eV) chose the structures. RPBE (420 eV) and PBEsol (420 eV) relaxed those again wherever they give a value, with no wider search. Each of these has its own lattice constant. In the DFT code each final energy had a search for lower electronic states with collinear spins, which doesn't try every magnetic order. There is no spin–orbit, zero-point or thermal term, and no vibrations were calculated. The free atom is in each method's lowest state, which needn't be the real atom's.", "search": "The learned potentials PET-MAD-S v1.6.0 and PET-OMat-S v1.0.0 (with D3) relaxed 200 random, grown and altered starts, and any that split or came within 4.3 Å of its periodic image was dropped. r²SCAN+rVV10 at 450 eV on a 2×2 k-mesh shifted off Γ began to relax 11 of their low structures, and went on with 5, of which 3 had the full settings. A potential also chose some of the relaxations' steps, but every structure here ends on DFT's own forces (at most 0.06 eV/Å, or 0.08 in the other relaxed methods).", "definitions": "A cluster is heaped if an atom sits on top of others, or stands over 1.2 Å above one and clearly further from the slab, so an upright one counts. Any other is called flat, and can be tilted, puckered or even three-dimensional. Either may be a saddle. One under which a bond of the slab has parted counts apart, as reacted. Reactions, alloying and defects weren't searched for. But for their difference, the energies are of the lower of flat and heaped, and a positive binding is a gain.", "known_errors": "This method missed our own marks against measurements. In r²SCAN+rVV10, dimers' binding on metals had a median error of 47% (0.09 eV; always guessing the measured median gives 34%), too strong in 6 of 14, with the right sign in 10 of 11 changes over 0.1 eV. Lone atoms' binding, nearly all on metals, had a median error of 26% (0.53 eV; always guessing the measured median gives 15%), too strong in 21 of 26, with the right sign in 48 of 62 changes over 0.1 eV. Whether the flat cluster of six is the lower gave the observed wetting in 50 of 59 pairs, and wrongly said 'wets' in 9 and 'does not wet' in 0, while guessing that metals alone are wetted gets 50. No nitride, silica or passivated face was among these. A search of twice the effort from another seed, on 25 random pairs of this sort, ended over 0.1 eV lower for 8 of 129 structures and as much higher for 1 (by at most 1.2 eV, or 11% of that one's binding against free atoms). It found 6 forms that the first hadn't, and missed 3. With a denser mesh (and a metal one layer thicker) or a wider sheet, the binding per atom of 12 clusters of four against free atoms moved by at most 0.09 eV (2%). Heaped less flat moved by at most 0.11 eV (10% of its mean size), but for one case whose new search missed the lowest heap, by 2.0 eV.", "doubts": ["Some of these results are doubtful; see the notes after them."], "energies_eV": {"heaped less flat, for the whole cluster (positive if flat is lower)": {"r²SCAN+rVV10": 1.08, "RPBE": 0.75, "PBEsol": 0.98}, "binding per atom, against lone adatoms": {"r²SCAN+rVV10": 0.11, "RPBE": 0.03, "PBEsol": 0.13}, "binding of the last atom, against a lone adatom": {"r²SCAN+rVV10": 0.07, "RPBE": -0.04, "PBEsol": 0.08}, "energy per atom over the bulk metal": {"r²SCAN+rVV10": -0.07, "RPBE": -0.24, "PBEsol": -0.05}, "binding per atom, against free atoms": {"r²SCAN+rVV10": 3.89, "RPBE": 2.7, "PBEsol": 3.78}, "binding against two clusters, of 2 and 2 atoms": {"r²SCAN+rVV10": 0.15, "RPBE": 0.02, "PBEsol": 0.17}}, "agreement_on_the_sign": {"heaped less flat, for the whole cluster (positive if flat is lower)": "all 3 methods agree", "binding per atom, against lone adatoms": "too close to tell, as a value is within 0.04 eV of zero"}, "structures_in_r²SCAN+rVV10": {"surface_cell_ang": [[10.07, 0.0], [0.0, 10.07]], "flat": {"shape": "planar", "raised_atoms": 0, "distances_between_neighbours_ang": [2.69, 2.7, 2.78], "each_atom's_nearest_in_the_slab_ang": ["Cu 2.52, Cu 2.53, Cu 2.58, Cu 2.61", "Cu 2.60, Cu 2.60, Cu 2.62, Cu 2.62", "Cu 2.52, Cu 2.52, Cu 2.62, Cu 2.62", "Cu 2.51, Cu 2.57, Cu 2.61, Cu 2.72"], "heights_over_the_clean_slab's_highest_atom_but_H_ang": [1.85, 1.95, 1.86, 1.91], "largest_move_of_a_slab_atom_but_H_ang": 0.1, "bader_charge_e": -1.22, "atoms'_Hirshfeld_moments_muB": [0.0, 0.0, 0.0, 0.0], "moment_of_the_cell_muB": 0.0, "work_function_eV": 4.7, "binding_within_the_cluster_lifted_off_and_frozen_eV": 5.66, "binding_of_that_frozen_cluster_to_the_slab_eV": 9.89, "distance_to_its_periodic_image_ang": 4.7, "atoms_from_its_middle_ang": ["Au -2.03 1.90 -0.04", "Au 0.65 -0.64 0.06", "Au 0.63 -3.33 -0.03", "Au 0.75 2.06 0.02"], "nearest_slab_atoms_ang": ["Cu 1.94 3.18 -1.89", "Cu 1.92 -4.45 -1.87", "Cu -0.67 -4.43 -1.88", "Cu -3.20 3.18 -1.86", "Cu -3.20 0.60 -1.86", "Cu -0.64 3.20 -1.83", "Cu -0.65 0.62 -1.81", "Cu 1.94 -1.91 -1.81", "Cu 1.95 0.65 -1.82", "Cu -0.68 -1.92 -1.81"]}, "heaped": {"shape": "three-dimensional", "raised_atoms": 1, "distances_between_neighbours_ang": [2.69, 2.69, 2.71, 2.85, 2.85], "each_atom's_nearest_in_the_slab_ang": ["Cu 2.48, Cu 2.58, Cu 2.58, Cu 2.70", "Cu 2.50, Cu 2.52, Cu 2.62, Cu 2.64", "Cu 3.66", "Cu 2.50, Cu 2.52, Cu 2.62, Cu 2.64"], "heights_over_the_clean_slab's_highest_atom_but_H_ang": [1.86, 1.85, 3.73, 1.85], "largest_move_of_a_slab_atom_but_H_ang": 0.1, "bader_charge_e": -0.98, "atoms'_Hirshfeld_moments_muB": [0.0, 0.0, 0.0, 0.0], "moment_of_the_cell_muB": 0.0, "work_function_eV": 4.76, "binding_within_the_cluster_lifted_off_and_frozen_eV": 5.77, "binding_of_that_frozen_cluster_to_the_slab_eV": 8.7, "distance_to_its_periodic_image_ang": 7.2, "atoms_from_its_middle_ang": ["Au -1.09 1.09 -0.46", "Au -0.96 -1.75 -0.47", "Au 0.30 -0.30 1.41", "Au 1.75 0.96 -0.47"], "nearest_slab_atoms_ang": ["Cu -2.25 2.25 -2.32", "Cu 2.88 2.24 -2.30", "Cu -2.24 -2.88 -2.30", "Cu 0.34 -2.89 -2.31", "Cu 2.89 -0.34 -2.31", "Cu -2.28 -0.33 -2.27", "Cu 0.33 2.28 -2.27", "Cu 0.34 -0.34 -2.25"]}}, "lone_adatom": {"binding_against_the_free_atom_eV": {"r²SCAN+rVV10": 3.78, "RPBE": 2.66, "PBEsol": 3.65}, "in_r²SCAN+rVV10": {"each_atom's_nearest_in_the_slab_ang": ["Cu 2.53, Cu 2.53, Cu 2.54, Cu 2.54"], "heights_over_the_clean_slab's_highest_atom_but_H_ang": [1.8], "largest_move_of_a_slab_atom_but_H_ang": 0.06, "bader_charge_e": -0.4, "atoms'_Hirshfeld_moments_muB": [0.0], "moment_of_the_cell_muB": 0.0, "work_function_eV": 4.62}}, "free_atom's_unpaired_electrons": {"r²SCAN+rVV10": 1.0, "RPBE": 1.0, "PBEsol": 1.0}, "bulk_metal_cohesive_energy_eV": {"r²SCAN+rVV10": 3.82, "RPBE": 2.46, "PBEsol": 3.73}, "clean_slab_in_r²SCAN+rVV10": {"work_function_eV": 4.6}, "other_runs": "Those of the lone adatom, the clean slab and the other references are in this pair's record of two atoms, and each smaller cluster's in its own.", "notes_on_the_results": {"doubts": ["With 4 Au a learned potential gave a lower structure that came too near its periodic image, such as an endless chain, so a larger cell may hold a lower and longer shape."]}, "run_times": ["search for a cluster's structures on the learned potential PET-MAD-S v1.6.0 (84 atoms): 356 s on 8 vCPUs (Intel Xeon).", "search for a cluster's structures on the learned potential PET-OMat-S v1.0.0 (84 atoms): 148 s on 8 vCPUs (Intel Xeon).", "r²SCAN+rVV10 points of a first look at a cluster (first steps chosen on PET-MAD-S v1.6.0, corrected to them), in the DFT code, 6 runs (84 atoms): 131 to 213 s each on 8 vCPUs (AMD EPYC 9755, Intel Xeon).", "r²SCAN+rVV10 points of a first look at a cluster (first steps chosen on PET-OMat-S v1.0.0, corrected to them), in the DFT code, 5 runs (84 atoms): 171 to 194 s each on 8 vCPUs (AMD EPYC 9755).", "r²SCAN+rVV10 points that relax a cluster, with the search for lower states (first steps chosen on PET-MAD-S v1.6.0, corrected to them), in the DFT code, 3 runs (84 atoms): 796 to 1,086 s each on 16 vCPUs (Intel Xeon, Intel Xeon 6975P-C).", "RPBE points that relax a cluster, with the search for lower states (first steps chosen on PET-MAD-S v1.6.0, corrected to them), in the DFT code, 2 runs (84 atoms): 299 to 670 s each on 16 vCPUs (Intel Xeon, Intel Xeon Platinum 8488C).", "PBEsol points that relax a cluster, with the search for lower states (first steps chosen on PET-MAD-S v1.6.0, corrected to them), in the DFT code, 2 runs (84 atoms): 511 to 545 s each on 16 vCPUs (AMD EPYC 9755, Intel Xeon 6975P-C).", "r²SCAN+rVV10 single points of a cluster lifted off its slab, with the search for lower states, in the DFT code, 2 runs (4 atoms): 38 to 117 s each on 8 vCPUs (AMD EPYC, Intel Xeon)."]}